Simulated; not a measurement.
{"material": "Pnma SrCaSi(100) on Fmmm Rb₂P₃(001)", "family": "junctions of semiconductors and insulators", "design": {"substrate": "Rb2P3", "film": "SrCaSi", "fit": 1}, "method": "One abrupt interface between two stoichiometric slabs in vacuum, at 0 K, with the film strained to the substrate. Each crystal was relaxed beforehand in r²SCAN+rVV10 in VASP. The learned potential PET-MAD ranked its faces and endings, and with D3 chose the arrangement, and but for a ferromagnet set the film's thinning and inner displacements and each slab's far face, which DFT holds as they are. r²SCAN+rVV10 in our DFT code (PAW, 480 eV, dipole correction) relaxed up to 6 Å on each side of the interface, and the same atoms of each slab alone, for up to three pairs of endings. The values are those of the pair with the highest work of separation less what its two cuts cost in the potential. Band edges are those of the unstrained bulk crystals in HSE06, plus any spin–orbit shift from r²SCAN in VASP, lined up by the atoms' potentials in each slab's middle, and followed to the interface along any field there.", "check_against_measurements": {"summary": "The valence offsets were compared with published measurements on 103 pairs, whatever face was measured, and the conduction offsets on 40, many of them derived from measured gaps. They were 0.91 and 0.93 eV off (root mean square). Half of the valence offsets were within 0.38 eV, but 19 missed by over 1 eV, and the worst by 3.9 eV. Sorted afterwards, those with a face that is said to be made neutral by a partly filled plane, or with a warning of a field, did no better than predicting no change, and those with a gap of over 6 eV were about 1.2 eV off. The work and the dipole are unchecked. About a fifth of the library was added after this comparison: most of its magnets, ordered alloys and semimetals, every crystal of over 24 atoms, and those with Pr, Nd or a noble gas.", "properties": {"valence offset": {"bar": "missed, with a mean error in a change of 0.92 eV, against a bar of 0.35 and 1.76 for predicting no change", "least_change_taken_as_resolved": "0.95 eV"}, "conduction offset": {"bar": "missed, with a mean error in a change of 0.70 eV, against a bar of 0.35 and 1.42 for predicting no change", "least_change_taken_as_resolved": "0.95 eV"}}}, "known_limit": "An outer plane is only partly filled on Rb₂P₃(001) (which keeps Rb of a plane of Rb₂). Such a face's bare levels may be far from a real surface's, and so may the line-up where the crystals hardly bond. The comparison with measurements didn't count these among its partly filled polar planes.", "warnings": ["Nothing tests whether the two crystals would react, or whether this interface could be grown. Other faces, endings or oxygen contents can give very different values."], "caution": "Some of these results are doubtful; see the notes after them.", "substrate": {"formula": "Rb2P3", "space_group": "Fmmm", "lattice_lengths_A": [8.96, 9.588, 14.57], "face": "(001)", "cells_in_the_ending": 1, "outer_planes_before_relaxing": "Rb, P at 1.5 Å, P₂ at 2.6 Å", "hse06_gap_eV": 1.36, "spin_orbit_coupling_included": true, "bare_ionisation_energy_eV": 1.48, "bare_electron_affinity_eV": 0.12}, "film": {"formula": "SrCaSi", "space_group": "Pnma", "lattice_lengths_A": [8.066, 4.911, 9.105], "face": "(100)", "cells_in_the_ending": 1, "outer_planes_before_relaxing": "Sr, Ca at 1.0 Å, Si₂ at 1.8 Å, Ca at 2.7 Å", "hse06_gap_eV": 0.84, "spin_orbit_coupling_included": true, "bare_ionisation_energy_eV": 2.26, "bare_electron_affinity_eV": 1.42}, "fit": "2 cells of SrCaSi(100) on 2 of Rb₂P₃(001), with [001] along [100], in 85.9 Å² and 152 atoms; the film is strained by −1.6% and −2.4% in the plane and +1.4% along its normal", "values": {"valence_offset_eV": 0.59, "conduction_offset_eV": 0.07, "work_of_separation_J_per_m2": 0.63, "shortest_distance_across_A": 2.94, "interface_dipole_eV": 1.37, "alignment": "between types I and II, as the two conduction edges are nearly level"}, "standard_errors": {}, "definitions": {"valence_offset_eV": "The film's valence edge less the substrate's.", "conduction_offset_eV": "The film's conduction edge less the substrate's.", "work_of_separation_J_per_m2": "The energy to part the interface into two relaxed slabs, with the film still strained.", "shortest_distance_across_A": "The shortest distance between an atom of the substrate and one of the film.", "interface_dipole_eV": "How far joining raises the film's levels against the substrate's, from where a common vacuum level puts them."}, "search": ["the learned potential PET-MAD, with D3's dispersion, relaxed 32 placings, and has a work of separation of 0.64 J/m² for this one", "Rb₂P₃ ends, before relaxing and in one cell of its face, in Rb, P at 1.5 Å, P₂ at 2.6 Å", "SrCaSi ends, before relaxing and in one cell of its face, in Sr, Ca at 1.0 Å, Si₂ at 1.8 Å, Ca at 2.7 Å"], "other_endings": [], "bonding": "shortest distance across 2.94 Å (Sr–P, the film's atom first); contacts within 1.17 times their covalent radii and 0.7 Å of both atoms' shortest: Sr–P 4.7 per nm² at 2.94–3.44 Å, Ca–P 1.2 per nm² at 3.06 Å, Ca–Rb 7.0 per nm² at 3.51–4.12 Å, Si–Rb 4.7 per nm² at 3.67–3.79 Å", "structure": {"cell_A": [[-6.118, 6.547, 0.0], [-7.006, -6.547, 0.0], [0.0, 0.0, 67.2]], "symbols": "Rb P P P Rb Rb P P P Rb Rb P P P Rb Rb P P P Rb Rb P P P Rb Rb P P P Rb Rb P P P Rb Rb P P P Rb Rb P P P Rb Rb P P P Rb Rb P P P Rb Rb P P P Rb Rb P P P Rb Rb P P P Rb Rb P P P Rb Rb P P P Rb Sr Ca Si Si Ca Sr Sr Ca Si Si Ca Sr Sr Ca Si Si Ca Sr Sr Ca Si Si Ca Sr Sr Ca Si Si Ca Sr Sr Ca Si Si Ca Sr Sr Ca Si Si Ca Sr Sr Ca Si Si Ca Sr Sr Ca Si Si Ca Sr Sr Ca Si Si Ca Sr Sr Ca Si Si Ca Sr Sr Ca Si Si Ca Sr", "substrate_atoms": 80, "positions_from_the_learned_potential_A": [[-9.84, 0.02, 6.94], [-7.0, -6.54, 8.21], [-1.28, 1.33, 9.3], [-11.84, -1.32, 9.3], [-4.62, 1.9, 10.37], [-8.5, -1.89, 10.37], [-11.83, -1.33, 11.45], [-1.29, 1.33, 11.45], [-0.0, 0.0, 12.55], [-6.34, 3.27, 14.03], [-3.28, 0.0, 14.03], [-10.06, -3.27, 15.51], [-4.32, 4.63, 16.6], [-1.79, 1.92, 16.6], [-8.09, -1.43, 17.67], [-5.03, 1.43, 17.67], [-1.79, 1.92, 18.74], [-11.33, -1.92, 18.74], [-10.06, -3.27, 19.83], [-9.84, 0.0, 21.31], [-6.34, 3.27, 21.31], [-13.12, -0.0, 22.79], [-1.27, 1.35, 23.88], [-11.86, -1.35, 23.88], [-4.59, 1.84, 24.95], [-8.53, -1.84, 24.95], [-11.86, -1.35, 26.03], [-1.27, 1.35, 26.03], [-0.0, 0.0, 27.12], [-6.34, 3.27, 28.6], [-3.28, 0.0, 28.6], [-10.06, -3.27, 30.08], [-4.4, 4.6, 31.13], [-1.85, 1.82, 31.11], [-8.14, -1.42, 32.21], [-5.13, 1.42, 32.13], [-8.74, -4.62, 33.25], [-11.28, -1.87, 33.26], [-3.24, 3.07, 34.24], [-3.53, 0.2, 35.73], [-3.28, 0.02, 6.94], [-6.56, 0.01, 8.21], [-7.84, 1.33, 9.3], [-5.28, -1.32, 9.3], [-5.07, -4.65, 10.37], [-8.05, 4.66, 10.37], [-5.27, -1.33, 11.45], [-7.85, 1.33, 11.45], [-6.56, 0.0, 12.55], [-6.78, -3.27, 14.03], [-9.84, 0.0, 14.03], [-9.62, 3.27, 15.51], [-4.77, -1.92, 16.6], [-8.35, 1.92, 16.6], [-7.65, 5.12, 17.67], [-11.59, 1.43, 17.67], [-8.35, 1.92, 18.74], [-4.77, -1.92, 18.74], [-3.5, -3.27, 19.83], [-3.28, -0.0, 21.31], [-6.78, -3.27, 21.31], [-6.56, -0.0, 22.79], [-7.83, 1.35, 23.88], [-5.3, -1.35, 23.88], [-11.15, 1.84, 24.95], [-8.09, 4.7, 24.95], [-5.3, -1.35, 26.03], [-7.83, 1.35, 26.03], [-6.56, 0.0, 27.12], [-6.78, -3.27, 28.6], [-9.84, 0.0, 28.6], [-9.62, 3.27, 30.08], [-4.86, -1.98, 31.13], [-8.46, 1.86, 31.25], [-7.66, 5.08, 32.34], [-5.52, -5.15, 32.29], [-8.39, 2.02, 33.42], [-4.76, -1.8, 33.28], [-3.78, -3.33, 34.44], [-7.14, -2.9, 35.67], [-7.16, -2.88, 60.26], [-10.74, 0.94, 59.65], [-0.65, 0.69, 59.01], [-8.93, -0.98, 58.39], [-2.63, 2.81, 57.82], [-4.99, 5.33, 56.87], [-6.31, -3.78, 56.47], [-8.72, -1.21, 55.39], [-2.35, 2.52, 54.76], [-10.67, 0.88, 54.45], [-7.41, -6.11, 53.76], [-11.11, -2.15, 52.74], [-7.17, -2.85, 52.37], [-10.87, 1.11, 51.35], [-7.61, -5.88, 50.67], [-8.92, -0.97, 50.35], [-9.56, -3.8, 49.67], [-11.98, -1.22, 48.65], [-6.3, -3.79, 48.28], [-8.71, -1.2, 47.26], [-2.35, 2.52, 46.58], [-10.67, 0.88, 46.26], [-7.41, -6.11, 45.58], [-11.11, -2.15, 44.56], [-7.17, -2.85, 44.19], [-10.87, 1.11, 43.17], [-7.61, -5.88, 42.49], [-8.92, -0.97, 42.17], [-9.57, -3.8, 41.51], [-11.94, -1.25, 40.5], [-6.3, -3.72, 40.16], [-8.68, -1.21, 39.06], [-9.39, -3.98, 38.52], [-10.68, 0.89, 38.15], [-7.48, -6.0, 37.69], [-11.3, -1.93, 36.51], [-3.66, 0.39, 60.26], [-7.24, 4.21, 59.65], [-4.16, -2.58, 59.01], [-5.43, 2.3, 58.39], [-6.13, -0.46, 57.82], [-8.49, 2.06, 56.87], [-2.81, -0.51, 56.47], [-5.21, 2.07, 55.39], [-5.86, -0.76, 54.76], [-7.17, 4.15, 54.45], [-3.9, -2.84, 53.76], [-7.61, 1.12, 52.74], [-3.66, 0.42, 52.37], [-7.37, 4.38, 51.35], [-4.11, -2.61, 50.67], [-5.41, 2.3, 50.35], [-6.06, -0.53, 49.67], [-8.48, 2.06, 48.65], [-2.8, -0.51, 48.28], [-5.21, 2.08, 47.26], [-5.86, -0.76, 46.58], [-7.17, 4.15, 46.26], [-3.9, -2.84, 45.58], [-7.61, 1.12, 44.56], [-3.66, 0.42, 44.19], [-7.37, 4.38, 43.17], [-4.11, -2.61, 42.49], [-5.41, 2.3, 42.17], [-6.08, -0.49, 41.49], [-8.47, 2.06, 40.45], [-2.86, -0.51, 40.13], [-5.19, 2.05, 39.06], [-5.9, -0.7, 38.4], [-7.18, 4.19, 38.1], [-4.01, -2.8, 37.41], [-7.83, 1.44, 36.42]], "relaxed_positions_A": [[-9.84, 0.02, 6.94], [-7.0, -6.54, 8.21], [-1.28, 1.33, 9.3], [-11.84, -1.32, 9.3], [-4.62, 1.9, 10.37], [-8.5, -1.89, 10.37], [-11.83, -1.33, 11.45], [-1.29, 1.33, 11.45], [0.0, 0.0, 12.55], [-6.34, 3.27, 14.03], [-3.28, 0.0, 14.03], [-10.06, -3.27, 15.51], [-4.32, 4.63, 16.6], [-1.79, 1.92, 16.6], [-8.09, -1.43, 17.67], [-5.03, 1.43, 17.67], [-1.79, 1.92, 18.74], [-11.33, -1.92, 18.74], [-10.06, -3.27, 19.83], [-9.84, 0.0, 21.31], [-6.34, 3.27, 21.31], [-13.12, 0.0, 22.79], [-1.27, 1.35, 23.88], [-11.86, -1.35, 23.88], [-4.59, 1.84, 24.95], [-8.53, -1.84, 24.95], [-11.86, -1.35, 26.03], [-1.27, 1.35, 26.03], [0.0, 0.0, 27.12], [-6.34, 3.27, 28.6], [-3.28, 0.0, 28.6], [-10.06, -3.27, 30.08], [-4.36, 4.64, 31.12], [-1.78, 1.88, 31.11], [-8.14, -1.41, 32.22], [-5.09, 1.45, 32.16], [-8.8, -4.68, 33.26], [-11.38, -1.93, 33.26], [-3.09, 3.23, 34.26], [-3.55, 0.26, 35.76], [-3.28, 0.02, 6.94], [-6.56, 0.01, 8.21], [-7.84, 1.33, 9.3], [-5.28, -1.32, 9.3], [-5.07, -4.65, 10.37], [-8.05, 4.66, 10.37], [-5.27, -1.33, 11.45], [-7.85, 1.33, 11.45], [-6.56, 0.0, 12.55], [-6.78, -3.27, 14.03], [-9.84, 0.0, 14.03], [-9.62, 3.27, 15.51], [-4.77, -1.92, 16.6], [-8.35, 1.92, 16.6], [-7.65, 5.12, 17.67], [-11.59, 1.43, 17.67], [-8.35, 1.92, 18.74], [-4.77, -1.92, 18.74], [-3.5, -3.27, 19.83], [-3.28, 0.0, 21.31], [-6.78, -3.27, 21.31], [-6.56, 0.0, 22.79], [-7.83, 1.35, 23.88], [-5.3, -1.35, 23.88], [-11.15, 1.84, 24.95], [-8.09, 4.7, 24.95], [-5.3, -1.35, 26.03], [-7.83, 1.35, 26.03], [-6.56, 0.0, 27.12], [-6.78, -3.27, 28.6], [-9.84, 0.0, 28.6], [-9.62, 3.27, 30.08], [-4.87, -1.99, 31.14], [-8.47, 1.85, 31.26], [-7.67, 5.08, 32.35], [-5.51, -5.16, 32.34], [-8.38, 2.02, 33.42], [-4.78, -1.82, 33.28], [-3.73, -3.3, 34.43], [-7.08, -2.93, 35.73], [-7.16, -2.89, 60.31], [-10.74, 0.94, 59.7], [-0.65, 0.69, 59.05], [-8.93, -0.98, 58.43], [-2.63, 2.81, 57.86], [-4.99, 5.33, 56.92], [-6.31, -3.78, 56.52], [-8.72, -1.21, 55.44], [-2.35, 2.51, 54.81], [-10.67, 0.87, 54.49], [-7.41, -6.11, 53.81], [-11.11, -2.15, 52.79], [-7.17, -2.86, 52.42], [-10.87, 1.1, 51.4], [-7.61, -5.89, 50.71], [-8.92, -0.98, 50.4], [-9.56, -3.81, 49.72], [-11.98, -1.22, 48.7], [-6.3, -3.79, 48.33], [-8.71, -1.2, 47.31], [-2.35, 2.51, 46.62], [-10.67, 0.87, 46.31], [-7.41, -6.11, 45.63], [-11.11, -2.15, 44.61], [-7.17, -2.86, 44.24], [-10.87, 1.1, 43.22], [-7.61, -5.89, 42.53], [-8.92, -0.98, 42.22], [-9.54, -3.82, 41.54], [-11.93, -1.27, 40.58], [-6.28, -3.75, 40.17], [-8.68, -1.23, 39.11], [-9.37, -4.0, 38.54], [-10.65, 0.87, 38.14], [-7.46, -6.03, 37.7], [-11.27, -1.98, 36.59], [-3.66, 0.39, 60.31], [-7.24, 4.21, 59.7], [-4.16, -2.59, 59.05], [-5.43, 2.29, 58.43], [-6.13, -0.47, 57.86], [-8.49, 2.06, 56.92], [-2.81, -0.51, 56.52], [-5.21, 2.06, 55.44], [-5.86, -0.76, 54.81], [-7.17, 4.15, 54.49], [-3.9, -2.84, 53.81], [-7.61, 1.12, 52.79], [-3.66, 0.42, 52.42], [-7.37, 4.37, 51.4], [-4.11, -2.61, 50.71], [-5.41, 2.3, 50.4], [-6.06, -0.53, 49.72], [-8.48, 2.05, 48.7], [-2.8, -0.52, 48.33], [-5.21, 2.07, 47.31], [-5.86, -0.76, 46.62], [-7.17, 4.15, 46.31], [-3.9, -2.84, 45.63], [-7.61, 1.12, 44.61], [-3.66, 0.42, 44.24], [-7.37, 4.37, 43.22], [-4.11, -2.61, 42.53], [-5.41, 2.3, 42.22], [-6.06, -0.52, 41.53], [-8.46, 2.04, 40.52], [-2.83, -0.53, 40.16], [-5.18, 2.04, 39.1], [-5.88, -0.72, 38.43], [-7.16, 4.16, 38.12], [-3.96, -2.8, 37.44], [-7.82, 1.38, 36.48]], "largest_force_eV_per_A": 0.049}, "notes_on_the_results": {"warnings": ["The interface has rearranged, moving an atom of Rb in Rb₂P₃ by 4.9 Å. The work includes that, and another search could end elsewhere."]}, "run_times": ["structure search with the learned potential PET-MAD and D3 (152 atoms): 332 s on 16 vCPUs (AMD EPYC).", "r²SCAN+rVV10 potentials and edges of a bulk crystal in our DFT code, 2 runs (10 to 12 atoms): 6 to 9 s each on 16 vCPUs (AMD EPYC, Intel Xeon).", "HSE06 band edges of a bulk crystal in our DFT code, 2 runs (10 to 12 atoms): 9 to 11 s each on 16 vCPUs (AMD EPYC).", "r²SCAN+rVV10 relaxation of a slab in our DFT code (152 atoms): 1,357 s on 16 vCPUs (AMD EPYC).", "r²SCAN+rVV10 single point of a slab in our DFT code, 3 runs (72 to 152 atoms): 44 to 202 s each on 16 vCPUs (AMD EPYC).", "r²SCAN+rVV10 relaxation of a slab in our DFT code, 2 runs (72 to 80 atoms): 80 to 83 s each on 16 vCPUs (Intel Xeon)."]}